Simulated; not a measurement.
{"title": "Mg dissolved in IrAl", "series": ["Guests in IrAl, on the Al site", "Guests in IrAl, on the Ir site", "Mg in intermetallic compounds, on a host atom's site"], "method": "Plane-wave PAW DFT in our DFT code, in a neutral periodic cell of the ideal crystal, of fixed size, at 0 K, with no zero-point energy or spin–orbit coupling. The learned potential PET-OMat-S 1.0 proposed starting structures, and gives none of the values. r²SCAN relaxed them with quicker settings: a 2×2×2 k-mesh, a smearing of 0.2 eV, coarser grids, larger cores for a host's late metals, and plane waves that fade out around 390 eV. r²SCAN's energies are single points at those structures, on a 5×5×5 mesh (interpolated from a coarser one) with that cutoff at 570 eV and a search for lower electronic and magnetic states, and are extrapolated from a smearing of 0.1 eV to none. PBEsol, RPBE and optB86b-vdW gave single points on the coarse mesh, with spin only where r²SCAN has moments and with those structures stretched to each one's own lattice, and take r²SCAN's correction for the mesh.", "definitions": "A solution energy is that of putting one guest atom in the crystal, and is positive where that costs energy. The guest comes from hexagonal close-packed Mg. A removed host atom joins its own pure element (face-centred cubic Ir; face-centred cubic Al), so energies for different sites aren't for one equilibrium. A relaxation volume is by how much the defect would swell a free crystal, from the cell's pressure. The strain energy is roughly what that swelling would take off the solution energy, and hasn't been taken off.", "known_errors": "These solution energies haven't been checked against measurements. In tests, a final mesh 1.6 times as dense moved 9 solution energies by 0.03 eV on average (0.9% of their size, and 0.06 eV at most). Cells of twice the size moved 15 solution energies by 0.05 eV on average (1.4% of their size, and 0.19 eV at most). VASP in our DFT code's place moved 9 solution energies by 0.01 eV on average (0.3% of their size, and 0.03 eV at most).", "host": {"name": "IrAl", "structure": "CsCl type", "space_group": "Pm-3m (221)", "r²SCAN lattice constants, Å": [2.994, 2.994, 2.994], "r²SCAN bulk modulus, GPa": 250, "supercell": "108 sites, at least 12.7 Å from their images", "formation energy, eV per atom": {"r²SCAN": -1.04, "PBEsol": -0.93, "RPBE": -0.92, "optB86b-vdW": -0.93}, "r²SCAN mean Bader charges, e": {"Ir": -2.33, "Al": 2.33}}, "sites": {"on the Ir site": {"solution energy, eV": {"against pure Ir": {"r²SCAN": 1.94, "PBEsol": 1.85, "RPBE": 1.84, "optB86b-vdW": 1.83}}, "agreement": "r²SCAN, PBEsol, RPBE and optB86b-vdW put it from 1.83 to 1.94 eV, a spread of 6% of r²SCAN's value.", "in r²SCAN": {"guest's nearest atoms' distances, Å": {"Al": [2.64, 2.64, 2.64, 2.64, 2.64, 2.64, 2.64, 2.64], "Ir": [2.97, 2.97, 2.97, 2.97, 2.97, 2.97]}, "guest's Bader charge, e": 1.6, "guest's Bader volume, Å³": 4.8, "guest's moment, μB": 0.0, "relaxation volume, Å³": 3.8, "those distances in the perfect crystal, Å": {"Al": [2.59, 2.59, 2.59, 2.59, 2.59, 2.59, 2.59, 2.59], "Ir": [2.99, 2.99, 2.99, 2.99, 2.99, 2.99]}, "guest's distance from the site, Å": 0.0, "largest move of a host atom, Å": 0.05, "strain energy of the fixed cell, eV": 0.01, "atoms around the guest (x y z from it, Å)": "Al -1.52 -1.52 1.52; Al -1.52 -1.52 -1.53; Al 1.52 -1.52 1.52; Al 1.53 -1.52 -1.52; Al -1.52 1.53 1.52; Al -1.52 1.53 -1.52; Al 1.52 1.53 1.52; Al 1.52 1.53 -1.52; Ir -2.97 0.00 0.00; Ir 0.00 -2.97 0.00; Ir 0.00 0.00 2.97; Ir 2.97 0.00 0.00; Ir 0.00 0.00 -2.97; Ir 0.00 2.97 0.00"}}, "on the Al site": {"solution energy, eV": {"against pure Al": {"r²SCAN": 0.26, "PBEsol": 0.36, "RPBE": 0.32, "optB86b-vdW": 0.22}}, "agreement": "r²SCAN, PBEsol, RPBE and optB86b-vdW put it from 0.22 to 0.36 eV, a spread of 54% of r²SCAN's value.", "in r²SCAN": {"guest's nearest atoms' distances, Å": {"Ir": [2.64, 2.64, 2.64, 2.64, 2.64, 2.64, 2.64, 2.64], "Al": [2.97, 2.97, 2.97, 2.97, 2.97, 2.97]}, "guest's Bader charge, e": 1.64, "guest's Bader volume, Å³": 4.5, "guest's moment, μB": 0.0, "relaxation volume, Å³": 1.2, "those distances in the perfect crystal, Å": {"Ir": [2.59, 2.59, 2.59, 2.59, 2.59, 2.59, 2.59, 2.59], "Al": [2.99, 2.99, 2.99, 2.99, 2.99, 2.99]}, "guest's distance from the site, Å": 0.0, "largest move of a host atom, Å": 0.04, "strain energy of the fixed cell, eV": 0.0, "atoms around the guest (x y z from it, Å)": "Ir 1.52 1.52 1.52; Ir 1.52 1.52 -1.52; Ir -1.52 -1.52 1.52; Ir -1.52 1.52 1.52; Ir 1.52 -1.52 1.52; Ir 1.52 -1.52 -1.52; Ir -1.52 -1.52 -1.52; Ir -1.52 1.52 -1.52; Al 0.00 0.00 -2.97; Al 0.00 0.00 2.97; Al 2.97 0.00 0.00; Al 0.00 2.97 0.00; Al -2.97 0.00 0.00; Al 0.00 -2.97 0.00"}}}, "notes_on_the_results": {"doubts": ["In r²SCAN this ideal crystal would gain by forming vacancies at any chemical potentials, so a real one probably differs from it, and nothing is given for an equilibrium."]}, "run_times": ["r²SCAN relaxation of the perfect supercell, in our DFT code (108 atoms): 48 s on 16 vCPUs (AMD EPYC).", "r²SCAN single points at the full cutoff, on the fine mesh with a search for lower electronic states, and on the coarse mesh, in our DFT code, 3 runs (108 atoms): 35 to 40 s each on one H100.", "single points in PBEsol, RPBE, optB86b-vdW, in our DFT code, 3 runs (108 atoms): 11 to 13 s each on one H100.", "relaxations of a reference crystal or molecule in each functional, in our DFT code, 8 runs (1 to 2 atoms): 6 to 16 s each on 8 vCPUs (AMD EPYC, AMD EPYC 9755).", "a search for single sites' forms with the learned potential PET-OMat-S 1.0, which only proposes structures, 2 runs (108 atoms): 46 to 51 s each on 4 vCPUs (AMD EPYC).", "r²SCAN relaxations of one site, in our DFT code, 2 runs (108 atoms): 52 to 62 s each on 8 vCPUs (AMD EPYC 9755, Intel Xeon 6975P-C)."]}